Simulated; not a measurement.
{"reaction": "Al(CH3)ClF + HF → AlClF2 + CH4", "what": "Protolysis in the gas: the F of HF takes the place of CH3 on Al, and that leaves with its H.", "about": "One reaction of two uncharged molecules in the gas. The first is a precursor for atomic layer or chemical vapour deposition, a fragment of one or the product of its earlier exchanges, and the other a co-reactant, etchant, by-product or radical that it may meet. Such reactions run where doses overlap, and are only analogues of those on a surface. The reaction was listed by rule, so the same pair may react faster in another way, and its molecules may never have been made. Each is taken as a monomer, though some, such as BH3 and many of Al's, dimerise. Formulas show which atoms are joined, and no multiple bonds.", "method": {"program": "PySCF 2.15.1, in Gaussian basis sets with density fitting. Elements beyond Kr have scalar-relativistic core potentials, and lighter ones no relativity.", "search": "The learned potential OrbMol-v2 searched each molecule's shapes, conformers and spins. It sought the path from random guesses with the bonds half made, and by drawing the free molecules together, and followed each saddle down on both sides. Isomers of one complex are taken to interconvert freely.", "structures": "The lowest few forms of each molecule and the lowest path's saddles were relaxed in ωB97X-D3(BJ), in def2-TZVP with def2-SVP on C and H. So were that path's intermediates, and the reactants' complex and the deepest one where the potential binds them by over 34 kJ/mol, in one whole spin. That functional also gave the harmonic vibrations (by finite differences), the dipoles, the Mayer bond orders and the Hirshfeld charges, whose free atoms are spherical, spin-restricted Hartree–Fock ones.", "energies": "Single points on those structures in def2-TZVPD, with no counterpoise correction. ωB97M-V is the main method, and each molecule has the spin that is lowest in it. Open shells are unrestricted, and so is a singlet saddle, pair's complex or molecule with a partly filled d shell, where ωB97X-D3(BJ) finds that lower. Those states were tested for stability only in that functional, from which the others start. The d⁰ molecules of Cr, Ru and Os were tested too, unless a doubt says otherwise, but are taken as open shells only where all four functionals prefer that by 8 kJ/mol or more, since exact exchange favours it. Other singlet molecules are restricted and untested. r²SCAN has no exact exchange, and usually puts barriers too low. Spin–orbit coupling is left out, but for the levels of free O, OH and halogen atoms, which are from separate first-order PBE0 runs in our DFT code.", "CCSD(T)": "On restricted Hartree–Fock orbitals with a frozen core, in def2-TZVPP, plus MP2's change on going to def2-QZVPP. It isn't extrapolated to a complete basis. Transition metals' outer s and p shells, and the d shells of Ga to Br and In to I, are correlated in these valence bases with no counterpoise correction, which overbinds their saddles and complexes (by up to 26 kJ/mol, or 39%, in a few tests in MP2).", "thermal_terms": "Ideal gases at 1 bar, of rigid rotors with unscaled harmonic vibrations, each in one conformer. The entropy of modes under about 100 cm⁻¹ is damped by Grimme's formula. All the methods share these terms.", "rates": "Transition-state theory from the free reactants over each saddle, with Eckart's tunnelling. That is in series with their meeting, as hard spheres 5 Å across, and with the products' parting, by detailed balance with such a meeting (or for a single product, with its falling apart at kT/h). They're forward rates, in the limit of high pressure, with any complex in a steady state. An error of 10 kJ/mol changes one eightfold at 300 °C. The shared entropies' error can be tenfold too, and isn't in the spread."}, "known_errors": ["Against measurements on small molecules, ωB97M-V missed three of our five marks. Its reaction enthalpies are off by 7 kJ/mol on average (8%) in 27 cases with no transition metal, which passed, and by 20 (24%) in 14 with one, which missed. Its 16 rates of abstraction are off threefold on average, which passed. Its 12 other rates are off twentyfold, and their changes between like cases by 106%, which missed. The worst are its only two of transition metals: Ti(NMe2)4 with NH3 is ten million times too slow, for no known reason, and Fe(CO)4 with H2, which changes spin, 20,000 times too fast. Its 20 activation energies are off by 7 kJ/mol (42%), which missed. In that order CCSD(T), which lacks that Ti case, is off by 6%, 16%, elevenfold, eightfold and 21%. Four more cases have no calculated rate. Nearly all the rates are of silanes and germanes, and none is of Mo, W, Ru, Rh or Ir, nor of an exchange between centres, a silylation, an addition to an oxo or a transfer of O.", "In 47 random cases with a rate, most of them small, a separate search from other random starts gave one over ten times higher in 1 (2%), by 300,000 times, and over ten times lower in 2.", "DFT refines only the potential's lowest saddle for a stage, unless that fails. "], "molecules": {"Al(CH3)ClF": {"spin": "singlet", "reacting_bonds": ["Al–C 1.92 Å, order 1.13"], "charges_e": ["Al +0.64"], "dipole_D": 2.23, "symmetry_number": 1}, "HF": {"spin": "singlet", "reacting_bonds": ["H–F 0.93 Å, order 0.97"], "dipole_D": 1.9, "symmetry_number": 1}, "AlClF2": {"spin": "singlet", "reacting_bonds": ["Al–F 1.64 Å, order 1.15"], "charges_e": ["Al +0.75"], "dipole_D": 0.44, "symmetry_number": 2}, "CH4": {"spin": "singlet", "reacting_bonds": ["H–C 1.10 Å, order 1.00"], "dipole_D": 0.0, "symmetry_number": 12}}, "reaction_enthalpy_at_298_K_kJ_mol": {"ωB97M-V": -160.8, "PW6B95-D3(BJ)": -163.5, "PBE0-D3(BJ)": -154.4, "r²SCAN-D4": -168.1, "CCSD(T)": -166.7, "range": "13.7 kJ/mol, 8% of their mean size", "signs": "agree"}, "of_which_zero_point_kJ_mol": 6.2, "reaction_entropy_at_298_K_J_mol_K": -17.8, "ωB97M-V_reaction_free_energy_at_1_bar_kJ_mol": {"100 °C": -154.4, "200 °C": -152.7, "300 °C": -150.9, "400 °C": -148.9}, "paths": [{"whole_spin": "singlet", "tries": 192, "path": "The lowest found. A lower one may exist.", "stages": [{"saddle_between": "the reactants' complex and the products' complex, by descents in DFT", "imaginary_mode_cm-1": "657i", "enthalpy_over_the_free_reactants_at_298_K_kJ_mol": {"ωB97M-V": -21.5, "PW6B95-D3(BJ)": -20.3, "PBE0-D3(BJ)": -26.6, "r²SCAN-D4": -38.4, "CCSD(T)": -16.7, "range": "21.7 kJ/mol, 88% of their mean size", "signs": "agree"}, "of_which_zero_point_kJ_mol": 1.7, "entropy_at_298_K_J_mol_K": -146.6, "parting": ["Al–C 2.03 Å, order 0.85", "H–F 1.07 Å, order 0.57"], "forming": ["Al–F 1.89 Å, order 0.52", "H–C 1.59 Å, order 0.28"], "charge_on_the_first_reactants_atoms_e": -0.05, "structure_Å": "Al 0.00 0.00 0.00; C -2.02 -0.19 -0.08; H -2.37 0.11 0.92; H -2.74 0.27 -0.79; H -2.16 -1.28 -0.22; Cl 0.78 1.03 1.64; F 0.85 -1.28 -0.60; F -0.34 1.19 -1.43; H -1.28 0.78 -1.10"}], "lowest_complexes_found": [{"what": "the reactants' complex", "enthalpy_over_the_free_reactants_at_298_K_kJ_mol": {"ωB97M-V": -52.6, "PW6B95-D3(BJ)": -51.4, "PBE0-D3(BJ)": -51.2, "r²SCAN-D4": -57.6, "range": "6.4 kJ/mol, 12% of their mean size", "signs": "agree"}, "entropy_at_298_K_J_mol_K": -129.5, "parting": ["Al–C 1.93 Å, order 1.12", "H–F 0.96 Å, order 0.85"], "forming": ["Al–F 2.03 Å, order 0.37", "H–C 3.62 Å, order 0.00"], "charge_on_the_first_reactants_atoms_e": -0.17}]}], "rates": {"°C": [100, 200, 300, 400], "log10_rate_constant_cm3_per_molecule_and_s": {"ωB97M-V": [-11.0, -11.5, -11.7, -11.9], "PW6B95-D3(BJ)": [-11.2, -11.6, -11.8, -12.0], "PBE0-D3(BJ)": [-10.4, -10.9, -11.3, -11.5], "r²SCAN-D4": [-9.4, -9.8, -10.2, -10.6], "CCSD(T)": [-11.7, -12.0, -12.2, -12.3], "range": [2.3, 2.2, 2.0, 1.7]}, "ωB97M-V_log10_chance_per_collision": [-1.8, -2.3, -2.6, -2.7], "ωB97M-V_limited_at_300_°C_by": "a saddle", "ωB97M-V_tunnelling_factor_at_the_highest_saddle": [1.0, 1.0, 1.0, 1.0]}, "doubts": ["Some of these results are doubtful; see the notes after them."], "notes_on_the_results": {"doubts": ["Its highest saddle lies below the free reactants in electronic energy, where transition-state theory overstates the rate. No barrier was sought on the way into the complex before it."]}, "run_times": ["search over shapes, conformers and spins, with the learned potential OrbMol-v2, 4 runs (2 to 7 atoms): 9 to 19 s each on 4 vCPUs (AMD EPYC, Intel Xeon).", "ωB97X-D3(BJ) relaxations and vibrations, and single points in four functionals, in PySCF, 4 runs (2 to 7 atoms): 10 to 180 s each on 4 vCPUs (AMD EPYC, Intel Xeon).", "search for a reaction's path, with the learned potential OrbMol-v2, 2 runs (9 atoms): 96 to 168 s each on 16 vCPUs (Intel Xeon).", "ωB97X-D3(BJ) saddle search and vibrations, and single points in four functionals, in PySCF (9 atoms): 781 s on 8 vCPUs (AMD EPYC).", "ωB97X-D3(BJ) relaxation of a complex, its vibrations, and single points in four functionals, in PySCF (9 atoms): 213 s on 8 vCPUs (Intel Xeon).", "CCSD(T) in a triple-zeta basis, and MP2 in that and a quadruple-zeta one, in PySCF, 2 runs (7 to 9 atoms): 71 to 189 s each on 8 vCPUs (AMD EPYC).", "CCSD(T) in a triple-zeta basis, and MP2 in that and a quadruple-zeta one, in PySCF, 3 runs (2 to 5 atoms): 4 to 60 s each on 4 vCPUs (AMD EPYC)."]}